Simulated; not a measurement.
{"property": "segregation of a dopant, solute or vacancy to a planar fault", "host": "Rh", "host_structure": "fcc", "fault": "top of the slip by 1/6[1 1 -2] on (1 1 1)", "guest": "Cr on a site of Rh", "series": ["Guests on sites of Rh at the top of the slip by 1/6[1 1 -2] on (1 1 1) in fcc Rh"], "definition": "A segregation energy is that of the cell with the guest at a site, less that with it at the reference, 9.9 Å from the fault's middle. A negative one means that the fault binds the guest. The crystal has slipped by 0.56 of the vector, where its energy is highest, so a negative one lowers the barrier to slip.", "method": "r²SCAN, with plane waves and PAW, in a fixed periodic cell of 120 sites, in which the faults lie 22 Å apart and the guest 9.3 Å from its images. The learned potential PET-MAD, which knows no charge, relaxed 15 starts, with the guest or its neighbours pushed off each site. r²SCAN relaxed every atom, from each ideal site, keeping each start's symmetry, with each atomic plane's centre held sideways. The plane waves faded out smoothly about a cutoff of 480 eV, with Gaussian smearing of 0.2 eV, and energies are taken to zero width. It was relaxed on 4×4×1 k-points, and its energy is on 7×7×2. The DFT code's search for lower electronic states ran on each final structure, on the coarser mesh, and included magnetic ones. PBEsol and RPBE repeated the main sites as single points on r²SCAN's structures, at 390 and 390 eV. The structures were scaled by 0.995 for PBEsol and 1.014 for RPBE, which brings the pure host to that functional's own volume. There is no spin–orbit coupling, and no vibration or temperature. Neighbours are listed out to 3.28 Å, or to 1.22 times the nearest one's distance if that is more.", "known_errors": "These segregation energies haven't been checked against measurements. Wider or longer cells, or denser k-meshes, moved the energies of ten substitutional solutes in nonmagnetic elemental metals by 0.005 eV (5%) on average, and at most by 0.02. Larger cells weren't tried in compounds. A search with three times the starts and no symmetry changed one of 13 cases drawn at random, none of them an interstitial, by over 0.01 eV. That was Ni in TiN, by 0.06, which can leave its site in several directions. A metal's expansion is an estimate, corrected by the finer mesh's stress and a guessed stiffness, and can differ by 0.05 Å from its relaxed structure's.", "doubts": ["Some of these results are doubtful; see the notes after them."], "segregation_energy_on_the_site_nearest_the_fault's_middle_eV": {"r2SCAN": 0.032, "PBEsol": 0.077, "RPBE": 0.05}, "agreement": "The methods agree on the sign. They span 0.045, or 85% of their mean size.", "lowest_site_near_the_fault": {"height_ang": -3.32, "segregation_energy_eV": {"r2SCAN": -0.077, "PBEsol": -0.095, "RPBE": -0.077}}, "sites": [{"height_ang": -1.14, "segregation_energy_eV": {"r2SCAN": 0.032, "PBEsol": 0.077, "RPBE": 0.05}, "r2SCAN": {"without_the_guest": {"neighbours_ang": "2 Rh at 2.649, 3 Rh at 2.680, 6 Rh at 2.688, 1 Rh at 3.193", "bader_charge_e": -0.01}, "neighbours_ang": "2 Rh at 2.622, 4 Rh at 2.662, 4 Rh at 2.671, 1 Rh at 2.682, 1 Rh at 3.183", "move_off_the_site_ang": 0.01, "bader_charge_e": 1.01, "moment_muB": 2.63, "segregation_on_the_coarser_mesh_eV": 0.022}}, {"height_ang": -3.32, "segregation_energy_eV": {"r2SCAN": -0.077, "PBEsol": -0.095, "RPBE": -0.077}, "r2SCAN": {"without_the_guest": {"neighbours_ang": "3 Rh at 2.680, 9 Rh at 2.687", "bader_charge_e": 0.01}, "neighbours_ang": "3 Rh at 2.644, 2 Rh at 2.660, 4 Rh at 2.668, 2 Rh at 2.678, 1 Rh at 2.686", "move_off_the_site_ang": 0.02, "bader_charge_e": 1.02, "moment_muB": 2.45, "segregation_on_the_coarser_mesh_eV": -0.086}}, {"height_ang": -5.52, "segregation_energy_eV": {"r2SCAN": 0.003}, "r2SCAN": {"without_the_guest": {"neighbours_ang": "12 Rh at 2.687", "bader_charge_e": 0.0}, "neighbours_ang": "10 Rh at 2.666, 2 Rh at 2.670", "move_off_the_site_ang": 0.0, "bader_charge_e": 1.02, "moment_muB": 2.48, "segregation_on_the_coarser_mesh_eV": 0.002}}, {"height_ang": -7.71, "segregation_energy_eV": {"r2SCAN": 0.011}, "r2SCAN": {"without_the_guest": {"neighbours_ang": "12 Rh at 2.688", "bader_charge_e": 0.0}, "neighbours_ang": "9 Rh at 2.667, 3 Rh at 2.671", "move_off_the_site_ang": 0.0, "bader_charge_e": 1.02, "moment_muB": 2.5, "segregation_on_the_coarser_mesh_eV": 0.012}}, {"height_ang": -9.91, "role": "the reference", "stands_at_eV": 0.0, "r2SCAN": {"without_the_guest": {"neighbours_ang": "12 Rh at 2.688", "bader_charge_e": 0.0}, "neighbours_ang": "11 Rh at 2.667, 1 Rh at 2.670", "move_off_the_site_ang": 0.0, "bader_charge_e": 1.02, "moment_muB": 2.49}}], "change_in_the_fault's_energy_for_each_percent_of_those_sites_mJ_per_m2": {"about": "It's an estimate for dilute guests spread at random, with no segregation. One part sums the energies on the 6 atomic planes of Rh nearest the fault, and is uncertain by about 1.7, from the reference alone. The other is from the fault's own stress, as each per cent changes the lattice by −0.018%, taken as alike along all axes.", "r2SCAN": -2.1, "its_parts": {"from_the_sites": -2.2, "from_the_lattice": 0.1}}, "relaxation_volume_at_the_reference_from_the_cell's_pressure_r2SCAN_ang3": -0.8, "clean_fault_r2SCAN": {"energy_mJ_per_m2": 496, "expansion_along_the_normal_ang": 0.06, "volume_for_each_site_ang3": 13.77}, "perfect_crystal_r2SCAN": {"space_group": "Fm-3m (225)", "unstrained_cell_to_which_the_indices_refer": {"a_ang": 3.801, "b_ang": 3.801, "c_ang": 3.801, "alpha": 90.0, "beta": 90.0, "gamma": 90.0}, "bulk_modulus_at_fixed_shape_and_sites_GPa": 281}, "structures_r2SCAN": {"about": "The atoms are those nearest the guest, in Å from it, with z along the fault's normal.", "cell_ang": [[8.063, -4.655, 0.0], [0.0, 9.311, 0.0], [-0.591, 1.21, 22.007]], "at_a_height_of_-1.14_ang": ["Cr 0.000 0.000 0.000", "Rh -0.593 1.207 2.249", "Rh 0.748 -1.117 2.251", "Rh 1.327 2.306 -0.012", "Rh 2.660 -0.003 -0.012", "Rh -0.009 1.536 -2.176", "Rh 1.326 -0.775 -2.176", "Rh -2.670 0.001 -0.016", "Rh -1.336 -2.313 -0.015", "Rh 1.324 -2.321 -0.014", "Rh -1.349 2.307 -0.015", "Rh -1.342 -0.774 -2.189", "Rh -1.940 -1.120 2.262", "Rh 2.086 1.205 2.268", "Rh 2.680 1.547 -2.188", "Rh -0.006 -3.105 -2.192", "Rh -2.693 1.548 -2.193", "Rh -0.599 -3.450 2.267", "Rh -3.288 1.207 2.267", "Rh 0.747 3.532 2.265", "Rh 3.432 -1.119 2.266", "Rh -0.597 -0.344 4.440", "Rh 2.086 -3.445 2.266", "Rh -1.941 3.530 2.265", "Rh 1.337 0.772 -4.381", "Rh 4.022 -0.780 -2.190", "Rh -1.349 0.772 -4.382", "Rh 4.027 2.325 -0.007", "Rh -0.006 -1.554 -4.382", "Rh 4.023 -2.333 -0.011"], "at_the_reference": ["Cr 0.000 0.000 0.000", "Rh -1.333 -2.307 0.000", "Rh 1.333 2.309 0.000", "Rh 2.666 0.001 0.000", "Rh 1.334 -2.308 0.001", "Rh -2.666 0.001 0.000", "Rh -1.333 2.309 -0.001", "Rh -1.333 -0.770 -2.179", "Rh 1.334 -0.769 -2.179", "Rh 0.000 -1.540 2.180", "Rh -1.334 0.771 2.180", "Rh 0.000 1.541 -2.179", "Rh 1.335 0.771 2.181", "Rh 2.687 1.551 -2.190", "Rh -2.686 -1.550 2.191", "Rh 0.000 -3.101 -2.190", "Rh 2.686 -1.550 2.191", "Rh -2.686 1.551 -2.191", "Rh 0.000 3.102 2.191", "Rh 1.343 0.776 -4.385", "Rh 0.000 -1.549 -4.385", "Rh -1.342 0.776 -4.385", "Rh 0.000 1.551 4.386", "Rh 4.030 -0.776 -2.192", "Rh -2.687 -3.101 -2.192", "Rh -1.342 -0.774 4.386", "Rh 1.343 -0.775 4.387", "Rh 2.688 -3.101 -2.192", "Rh 2.688 3.102 2.192", "Rh -1.342 3.879 -2.192"]}, "notes_on_the_results": {"doubts": ["In PBEsol the largest moments at the main sites are 1.13, 1.42 and 1.02 μB, unlike r²SCAN's, so its energies are of another magnetic state."]}, "run_times": ["r²SCAN relaxation of the perfect crystal, in the DFT code (1 atoms): 13 s on 8 vCPUs (AMD EPYC).", "r²SCAN single points of the perfect crystal, in the DFT code (10 atoms): 175 s on 8 vCPUs (AMD EPYC).", "r²SCAN relaxations and single points along a slip, in the DFT code, 2 runs (10 atoms): 179 to 1,861 s each on 16 vCPUs (AMD EPYC).", "a search of a guest's sites and forms on the learned potential PET-MAD (120 atoms): 36 s on 16 vCPUs (AMD EPYC).", "r²SCAN runs of the wide cell without a guest, in the DFT code, 2 runs (120 atoms): 179 to 1,125 s each on 16 vCPUs (AMD EPYC).", "r²SCAN relaxation and single point of a guest at one site, in the DFT code, 5 runs (120 atoms): 2,043 to 5,204 s each on 32 vCPUs (AMD EPYC, AMD EPYC 9755, Intel Xeon).", "PBEsol search for the perfect crystal's volume, in the DFT code (1 atoms): 7 s on 8 vCPUs (AMD EPYC).", "PBEsol single points on r²SCAN's structures, in the DFT code, 3 runs (120 atoms): 1,199 to 2,254 s each on 32 vCPUs (AMD EPYC, Intel Xeon).", "RPBE search for the perfect crystal's volume, in the DFT code (1 atoms): 8 s on 8 vCPUs (AMD EPYC).", "RPBE single points on r²SCAN's structures, in the DFT code, 3 runs (120 atoms): 560 to 1,370 s each on 32 vCPUs (AMD EPYC, Intel Xeon)."]}